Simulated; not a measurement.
{"series": "Thermal ALD from MoO2Cl2 and Si3H8", "what_changes": "the film or its face", "about": "These values are gathered from the members' own records, and the series may have further members that aren't given here. A pair of members is compared in the methods that have both. The methods disagree on it if two put it in opposite orders, each by more than any stated margin, and it's otherwise too close to tell if one is within that margin. Signs are counted likewise. A percentage is null where the mean size is within the margin. Agreement between methods doesn't show that they're right.", "quantities": [{"quantity": "the width of the film's window of self-limited growth up to 400 °C, in K (25 for each temperature in it)", "methods_and_checks": ["Our own mean-field simulations of thermal ALD on one face of the film, every 25 °C from 50 to 650 °C, with rate constants from plane-wave DFT: rev-vdW-DF2's structures and vibrations, and each functional's single points. Doses are 10 Pa of the precursor for 2 s and 100 Pa of each co-reactant for 10 s. optB88-vdW is close kin to rev-vdW-DF2, and RPBE has no dispersion, which can give a molecule a false barrier to landing. The model has only the film's own surface and buries free carbon only where a quantity says so, so it can miss the decomposition that ends a real window. It assumes that by-products never return, so that an uphill cycle can run, that a dose of Si or B limits itself, and that just one layer of a compound film can react in a cycle, and mixes freely. It also assumes that H and a co-reactant's own species don't crowd the precursor's, though in DFT's layers they do. Many windows rest on that, so a note gives rev-vdW-DF2's value with shared crowding where it differs. Each cycle has its own list of steps, whose choice can change a carbon-bearing precursor's growth hundreds of times, and decide whether there is any. A full layer can jam, since a step's products need their whole size in it, which can give a false lack of growth. Growth can be very sensitive to those sizes: making one residue 7% smaller cut one cycle's a hundredfold, and giving fragments that differ only in H their own sizes, in place of one, moved some onsets by over 200 K, in several functionals alike. Growth counts as the film's where it's near its composition, the precursor doesn't go on depositing with its residues, and no one foreign solid stays favoured, with over one atom a nm² of its foreign elements on the face, through all the doses (in unlimited growth, the precursor's) of the last cycle, or of most of the last ones where they swing. One usually is after some dose, so a real film may be impure. Growth doesn't count as self-limited where a longer dose of the precursor, or of a co-reactant with Al or Zn, was found to raise the deposit steeply, to several layers. All four functionals put every checked deposition from a halide, a carbonyl or RuO4 too far uphill, by about half of its enthalpy's mean size, so a lack of growth, or etching, may be false even where they agree. This model missed our pass mark against published processes (70% of each outcome right, and temperatures within 50 K, better than guessing their median and 75% in order). So did an earlier version, whose cases guided its changes. It ran at its own doses, on flat faces, and is fitted to no case, but wasn't built blind to any. Growth counted, self-limited or not, at any temperature that the paper tried, unless one foreign solid stayed favoured. The figures are rev-vdW-DF2's. Its new cases are too few for a pass. Of 6 processes that grew the metal, it grew it in 3, but all of those are just old cases with one more dose. In 6 that grew an oxide or a nitride, it grew no metal, but nothing else either. For 7 precursors, its temperatures of decomposition were a mean 219 K from the published ones (42% of the absolute temperature; +162 K with its sign), or 120 K (23%; +40 K) if their carbon can become graphite, against 85 K for guessing their median. Many of the published ones are only upper bounds, and one is disputed. On the old cases, which are no test of the changes, it grew the metal in 19 of the 24 that did (RPBE in 4, and rev-vdW-DF2 in 2 if every adsorbate crowds every other), and wrongly in 3 of the 11 that didn't. It was off by 78 K (16%; +58 K) in 18 lowest reported temperatures of growth, against 47 K for guessing, and by 267 K (50%; +255 K) in 8 of decomposition, or 126 K (24%; +37 K) with graphite, against 86 K. Temperatures outside 50 to 650 °C count as those ends, and without graphite 9 of the 15 precursors didn't decompose below 650 °C. Most of the processes that grew the metal burn the ligands of Ru, Rh or Ir, and none confirms the model's growth from a chloride, or of a silicide or an aluminide. The model also missed our pass mark on published processes for Co, Cu, Ni, Pt, W and four nitrides, with no silicide or aluminide among them. They were listed beforehand, but the model was then changed after runs on closely related cycles, and a few weren't calculated. In rev-vdW-DF2 it grew the metal in 13 of 15 that did (7 if every adsorbate crowds every other, and 4 in RPBE), though two of those were only a Cu precursor's own decomposition. The count stayed at 13 until more of nitrogen's steps were added, which made it 14, but that came after these results had been seen, so the gain is no test. It grew the metal in just 2 of 12 more that had been set aside as poorer tests. It grew a conducting nitride in 2 of 10 that did, and only from 450 °C. Of 28 that gave an oxide, another nitride or nothing, it wrongly grew the conductor in 11 (4 with that crowding), and nothing in 14. With O₂ or O₃ as the only co-reactant, all 12 processes of Co, Cu, Ni and W really gave oxides, but it gave the metal in 7. It was off by a mean 122 K (23% of the absolute temperature; +89 K with its sign) in 11 lowest reported temperatures of growth, most of all on the nitrides, against 79 K for guessing their median. In 11 temperatures of decomposition, many only bounds and none on Cu or Ni, it was off by 264 K (51%; +264 K), or 135 K (26%; +84 K) with graphite, against 66 K. Those figures count as 650 °C the 2 that didn't grow below that, and the 7 that didn't decompose (1 with graphite)."], "members": [{"member": "Mo₃Si(110)", "note": "SiO leaves as fast as its vapour pressure in the model allows at 550 to 650 °C in rev-vdW-DF2; 550 to 650 °C in optB88-vdW; 425 to 550 °C in RPBE. That rate is an upper bound, and the pressure can be several powers of ten off, so any etching, onset or end of growth there is unsure. Near or below the simulated amounts of O*, DFT's layers rebuild the face or react, so their saturation is unsure, and a real face may go on reacting.", "rev-vdW-DF2": 0.0, "r²SCAN+rVV10": 0.0, "optB88-vdW": 0.0, "RPBE": 0.0}, {"member": "Mo₅Si₃(110)", "note": "MoOCl2 or SiO leaves as fast as its vapour pressure in the model allows at 550 to 650 °C in rev-vdW-DF2; 350 °C in r²SCAN+rVV10; 550 to 650 °C in optB88-vdW; 425 to 550 °C in RPBE. That rate is an upper bound, and the pressure can be several powers of ten off, so any etching, onset or end of growth there is unsure. Near or below the simulated amounts of O*, DFT's layers rebuild the face or react, so their saturation is unsure, and a real face may go on reacting.", "rev-vdW-DF2": 0.0, "r²SCAN+rVV10": 0.0, "optB88-vdW": 0.0, "RPBE": 0.0}, {"member": "hexagonal MoSi₂(10-11)", "note": "SiO leaves as fast as its vapour pressure in the model allows at 550 to 650 °C in rev-vdW-DF2; 550 to 650 °C in optB88-vdW; 425 °C in RPBE. That rate is an upper bound, and the pressure can be several powers of ten off, so any etching, onset or end of growth there is unsure. Near or below the simulated amounts of O*, DFT's layers rebuild the face or react, so their saturation is unsure, and a real face may go on reacting.", "rev-vdW-DF2": 0.0, "r²SCAN+rVV10": 0.0, "optB88-vdW": 0.0, "RPBE": 0.0}, {"member": "tetragonal MoSi₂(110)", "note": "SiO leaves as fast as its vapour pressure in the model allows at 550 to 650 °C in rev-vdW-DF2; 550 to 650 °C in optB88-vdW; 425 to 550 °C in RPBE. That rate is an upper bound, and the pressure can be several powers of ten off, so any etching, onset or end of growth there is unsure. At 400 °C in RPBE the cycles don't settle, but swing, and their mean is given. Such swings need the model's uniform layer, and may not be real.", "rev-vdW-DF2": 0.0, "r²SCAN+rVV10": 0.0, "optB88-vdW": 0.0, "RPBE": 0.0}, {"member": "tetragonal MoSi₂(112)", "note": "SiO leaves as fast as its vapour pressure in the model allows at 550 to 650 °C in rev-vdW-DF2; 550 to 650 °C in optB88-vdW. That rate is an upper bound, and the pressure can be several powers of ten off, so any etching, onset or end of growth there is unsure. Near or below the simulated amounts of O*, DFT's layers rebuild the face or react, so their saturation is unsure, and a real face may go on reacting.", "rev-vdW-DF2": 0.0, "r²SCAN+rVV10": 0.0, "optB88-vdW": 0.0, "RPBE": 0.0}], "agreement": {"margin": 25.0, "all methods but RPBE": {"on_each_member's_sign": {"agree": 0, "disagree": 0, "too_close_to_tell": 5}, "on_each_pair's_order": {"agree": 0, "disagree": 0, "too_close_to_tell": 10}}, "all methods": {"on_each_member's_sign": {"agree": 0, "disagree": 0, "too_close_to_tell": 5}, "on_each_pair's_order": {"agree": 0, "disagree": 0, "too_close_to_tell": 10}}, "r²SCAN+rVV10 against rev-vdW-DF2": {"on_each_member's_sign": {"agree": 0, "disagree": 0, "too_close_to_tell": 5}, "on_each_pair's_order": {"agree": 0, "disagree": 0, "too_close_to_tell": 10}, "mean_difference": 0.0, "mean_absolute_difference_as_percent_of_the_mean_size": null, "mean_absolute_difference_in_changes_between_members_as_percent_of_their_mean_size": null}, "optB88-vdW against rev-vdW-DF2": {"on_each_member's_sign": {"agree": 0, "disagree": 0, "too_close_to_tell": 5}, "on_each_pair's_order": {"agree": 0, "disagree": 0, "too_close_to_tell": 10}, "mean_difference": 0.0, "mean_absolute_difference_as_percent_of_the_mean_size": null, "mean_absolute_difference_in_changes_between_members_as_percent_of_their_mean_size": null}, "RPBE against rev-vdW-DF2": {"on_each_member's_sign": {"agree": 0, "disagree": 0, "too_close_to_tell": 5}, "on_each_pair's_order": {"agree": 0, "disagree": 0, "too_close_to_tell": 10}, "mean_difference": 0.0, "mean_absolute_difference_as_percent_of_the_mean_size": null, "mean_absolute_difference_in_changes_between_members_as_percent_of_their_mean_size": null}}}]}